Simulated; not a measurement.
{"formula": "SrRh2(P2O7)2", "space_group": "P-1", "property": "surface energy and band edges", "of": {"face": "(0 0 1)", "termination": "half a plane of Rh, with O at 0.36 Å beneath it as cut"}, "method": {"name": "r²SCAN on a slab", "program": "dft"}, "notes": ["The cut leaves half of one plane on each side, and a face that ends in a whole plane can have very different values.", "The cut breaks 9.2 Rh–O (2.01 to 2.06 Å) bonds per nm², for the two new faces together.", "The slab is bare and stoichiometric. A learned potential (PET-OMat) chose its cut and starting positions, from which r²SCAN relaxed it, with its middle held.", "The remaining notes are on the crystal's structure and ground state.", "In our tests on compounds of Rh, Ir, Pd, Pt or Au with oxygen or a halogen, the gap in r²SCAN was typically 30 to 50% narrower than HSE06's, which may itself be too wide."], "caution": "Some of these results are doubtful; see the notes after them.", "values": {"surface_energy_J_per_m2": null, "ionisation_energy_eV": null, "electron_affinity_eV": null}, "structure": {"cell": {"a": 4.785, "b": 7.136, "c": 7.758, "alpha": 91.18, "beta": 91.66, "gamma": 107.78}, "sites": [["Sr", "1a", 0, 0, 0], ["Rh", "1b", 0, 0, 0.5], ["Rh", "1e", 0.5, 0.5, 0], ["P", "2i", 0.0507, 0.6309, 0.7617], ["P", "2i", 0.3784, 0.7593, 0.3073], ["O", "2i", 0.0892, 0.3522, 0.0646], ["O", "2i", 0.1043, 0.8272, 0.677], ["O", "2i", 0.1759, 0.8901, 0.2968], ["O", "2i", 0.1789, 0.5404, 0.3488], ["O", "2i", 0.3377, 0.5852, 0.7839], ["O", "2i", 0.3969, 0.1974, 0.5471], ["O", "2i", 0.4986, 0.758, 0.124]], "relaxed_in": "r²SCAN", "starting_structure": "a guess, made by putting other elements into another crystal's structure, and relaxing or resizing it with learned potentials", "slab": {"atoms": 84, "thickness_A": 15.5, "surface_cell": {"a": 7.14, "b": 9.57, "gamma": 72.2}}}, "ground_state": {"method": "r²SCAN", "program": "dft", "energy_above_hull_meV_per_atom": 0, "magnetic_order": "none"}, "notes_on_the_results": {"notes": ["More than 3.5 Å below the face, neighbouring atoms move 0.5 Å against each other as the slab relaxes, so it may no longer be a piece of this crystal. So its figures are unreliable, and none is given as a value."], "on_the_method": {"known_error": "None applies, since it gives no value."}}, "run_times": {"this_property": ["The learned potential PET-OMat, first guess at the structure, which DFT may not use (21 atoms): 14 s on 4 vCPUs (AMD EPYC).", "The learned potential PET-OMat, screening and relaxations of candidate slabs, 4 runs (at most 128 atoms): from 2.9 min (1 face) to 21 min (14 faces) on 16 vCPUs, summing to 32 min.", "r²SCAN relaxation in a fixed cell, 5 runs (cell with vacuum): from 57 s (84 atoms, 6 k-points, 10 steps) to 3.2 min (126 atoms, 8 k-points, 10 steps) on 16 vCPUs (AMD EPYC), summing to 9.0 min.", "r²SCAN single point, 13 runs: from 14 s (21 atoms, 144 k-points) to 2.5 min (63 atoms, 72 k-points, cell with vacuum) on 16 vCPUs (AMD EPYC), summing to 11 min.", "r²SCAN single point (21 atoms, 50 k-points): 13 s on 4 vCPUs (AMD EPYC).", "r²SCAN single point with band energies, 3 runs: from 9 s (21 atoms, 60 k-points, bands at 1 k-point) to 2.6 min (126 atoms, 12 k-points, bands at 17 k-points, cell with vacuum) on 16 vCPUs (AMD EPYC), summing to 4.9 min.", "r²SCAN single point with band energies (21 atoms, 30 k-points, bands at 1 k-point): 10 s on 4 vCPUs (AMD EPYC).", "HSE06 single point with band energies (21 atoms, 60 k-points, bands at 4 k-points): 34 s on 16 vCPUs (AMD EPYC).", "HSE06 single point, 2 runs (84 atoms, 6 k-points, cell with vacuum): 3.9 to 4.2 min each on 16 vCPUs (AMD EPYC).", "Together these used 18 vCPU-hours.", "These runs were for 4 cuts of its faces together."]}}